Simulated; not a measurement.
{"property": "nucleation of a metal on a surface: a small cluster, flat against heaped", "metal": "Ir", "atoms": 3, "substrate": "β-Si₃N₄(10-10) with 4.5 NH₂ and 4.5 NH per nm²", "series": ["Ir clusters on β-Si₃N₄(10-10) with 4.5 NH₂ and 4.5 NH per nm², by the number of atoms", "Clusters of 3 atoms on β-Si₃N₄(10-10) with 4.5 NH₂ and 4.5 NH per nm², by the metal", "Clusters of 3 Ir atoms, by the substrate"], "slab": "The slab was cut from the bulk crystal, with six planes of Si. Its lowest layers are held at the bulk's places, and their cut bonds are capped with H. Its top was annealed with the learned potential PET-MAD-S 1.6, and r²SCAN+rVV10 then chose among several forms. Its cell has 120 atoms.", "method": "Plane-wave PAW DFT, with a dipole correction, a 2×2 k-mesh and 0.03 eV of Gaussian smearing, from which the energies are extrapolated to none. r²SCAN+rVV10 (cutoff 570 eV) chose the structures. PBEsol (510 eV) and rev-vdW-DF2 (510 eV) relaxed those again wherever they give a value, with no wider search. All are on r²SCAN+rVV10's lattice. In the DFT code each final energy had a search for lower electronic states with collinear spins, which doesn't try every magnetic order. There is no spin–orbit, zero-point or thermal term, and no vibrations were calculated. The free atom is in each method's lowest state, which needn't be the real atom's.", "search": "The learned potentials PET-MAD-S v1.6.0 and PET-OMat-S v1.0.0 (with D3) and a third one relaxed 454 random, grown and altered starts, some of them as deep as the lone adatom, and any that split or came within 4.3 Å of its periodic image was dropped. r²SCAN+rVV10 at 450 eV on a 1×1 k-mesh shifted off Γ began to relax 26 of their low structures, and went on with 9, of which 4 had the full settings. A potential also chose some of the relaxations' steps, but every structure here ends on DFT's own forces (at most 0.06 eV/Å, or 0.08 in the other relaxed methods).", "definitions": "A cluster is heaped if an atom sits on top of others, or stands over 1.2 Å above one and clearly further from the slab, so an upright one counts. Any other is called flat, and can be tilted, puckered or even three-dimensional. Either may be a saddle. One under which a bond of the slab has parted counts apart, as reacted. Reactions, alloying and defects weren't searched for. But for their difference, the energies are of the lower of flat and heaped, and a positive binding is a gain.", "known_errors": "This method missed our own marks against measurements. In r²SCAN+rVV10, dimers' binding on metals had a median error of 47% (0.09 eV; always guessing the measured median gives 34%), too strong in 6 of 14, with the right sign in 10 of 11 changes over 0.1 eV. Lone atoms' binding, nearly all on metals, had a median error of 26% (0.53 eV; always guessing the measured median gives 15%), too strong in 21 of 26, with the right sign in 48 of 62 changes over 0.1 eV. Whether the flat cluster of six is the lower gave the observed wetting in 50 of 59 pairs, and wrongly said 'wets' in 9 and 'does not wet' in 0, while guessing that metals alone are wetted gets 50. No nitride, silica or passivated face was among these. A search of twice the effort from another seed, on 25 random pairs of this sort, ended over 0.1 eV lower for 8 of 129 structures and as much higher for 1 (by at most 1.2 eV, or 11% of that one's binding against free atoms). It found 6 forms that the first hadn't, and missed 3. With a denser mesh (and a metal one layer thicker) or a wider sheet, the binding per atom of 12 clusters of four against free atoms moved by at most 0.09 eV (2%). Heaped less flat moved by at most 0.11 eV (10% of its mean size), but for one case whose new search missed the lowest heap, by 2.0 eV.", "doubts": ["Some of these results are doubtful; see the notes after them."], "energies_eV": {"heaped less flat, for the whole cluster (positive if flat is lower)": {"r²SCAN+rVV10": 0.13, "PBEsol": 0.25}, "binding per atom, against lone adatoms": {"r²SCAN+rVV10": 1.66, "PBEsol": 1.42}, "binding of the last atom, against a lone adatom": {"r²SCAN+rVV10": 3.02, "PBEsol": 2.86}, "energy per atom over the bulk metal": {"r²SCAN+rVV10": 3.43, "PBEsol": 3.5}, "binding per atom, against free atoms": {"r²SCAN+rVV10": 4.15, "PBEsol": 4.88}}, "agreement_on_the_sign": {"heaped less flat, for the whole cluster (positive if flat is lower)": "all 2 methods agree", "binding per atom, against lone adatoms": "all 2 methods agree"}, "changes_of_form": ["In rev-vdW-DF2 the flat cluster reacted with the surface."], "reacted_over_the_lowest_intact_in_r²SCAN+rVV10_eV": -0.49, "structures_in_r²SCAN+rVV10": {"surface_cell_ang": [[11.56, 0.0], [-1.57, 11.45]], "flat": {"shape": "planar", "raised_atoms": 0, "distances_between_neighbours_ang": [2.32, 2.43, 2.54], "each_atom's_nearest_in_the_slab_ang": ["H 2.69, H 3.00", "N 2.10, N 2.14, Si 2.29", "N 2.15"], "heights_over_the_clean_slab's_highest_atom_but_H_ang": [1.1, 0.44, 0.63], "largest_move_of_a_slab_atom_but_H_ang": 1.54, "bader_charge_e": -0.44, "atoms'_Hirshfeld_moments_muB": [1.4, 0.3, 1.3], "moment_of_the_cell_muB": 3.0, "highest_filled_and_lowest_empty_level_on_the_mesh_from_the_vacuum_eV": [-3.72, -3.16], "binding_within_the_cluster_lifted_off_and_frozen_eV": 7.8, "binding_of_that_frozen_cluster_to_the_slab_eV": 4.64, "distance_to_its_periodic_image_ang": 9.2, "atoms_from_its_middle_ang": ["Ir -1.19 -0.64 0.38", "Ir 0.12 1.43 -0.28", "Ir 1.07 -0.79 -0.10"], "nearest_slab_atoms_ang": ["N 1.77 2.66 -0.72", "N -1.01 3.20 -0.72", "N 3.11 -0.52 -0.70", "Si 1.13 1.66 -2.32", "H -0.54 3.98 -0.26", "H 3.46 0.31 -0.21", "H 2.57 2.43 -0.15", "H -2.37 -0.77 -2.03", "H 1.61 3.66 -0.69", "H 3.74 -1.29 -0.42", "H -1.96 3.23 -0.36", "H -0.57 -2.36 -2.00", "N 0.13 0.44 -3.21", "Si -1.05 3.46 -2.51", "N 0.53 3.15 -3.02", "Si 3.30 -0.34 -2.49", "N 2.28 -1.53 -3.17"]}, "heaped": {"shape": "planar", "raised_atoms": 1, "distances_between_neighbours_ang": [2.3, 2.32, 2.78], "each_atom's_nearest_in_the_slab_ang": ["N 2.15, N 2.38", "H 3.68", "N 2.19, H 2.41, H 2.42"], "heights_over_the_clean_slab's_highest_atom_but_H_ang": [-0.01, 2.08, 0.57], "largest_move_of_a_slab_atom_but_H_ang": 0.64, "bader_charge_e": -0.27, "atoms'_Hirshfeld_moments_muB": [0.5, 1.5, 0.9], "moment_of_the_cell_muB": 3.0, "highest_filled_and_lowest_empty_level_on_the_mesh_from_the_vacuum_eV": [-3.61, -2.64], "binding_within_the_cluster_lifted_off_and_frozen_eV": 7.79, "binding_of_that_frozen_cluster_to_the_slab_eV": 4.52, "distance_to_its_periodic_image_ang": 10.0, "atoms_from_its_middle_ang": ["Ir 0.81 0.94 -0.89", "Ir 0.17 0.18 1.20", "Ir -0.98 -1.12 -0.31"], "nearest_slab_atoms_ang": ["N 2.23 2.56 -0.87", "N -2.37 -2.71 -0.87", "N 1.27 1.49 -3.16", "H -1.27 0.38 -2.18", "H 0.57 -1.24 -2.17", "H -2.00 -3.58 -0.46", "H -3.27 -2.47 -0.46", "H 3.09 2.27 -0.42", "H 1.84 3.37 -0.41", "H -0.25 3.49 -0.54", "H 3.50 0.22 -0.54", "Si 2.39 2.74 -2.63", "N 0.82 -1.29 -3.17", "N -1.41 0.66 -3.17", "Si 1.86 -0.08 -3.75", "H -0.10 -4.20 -0.40", "H -4.16 -0.68 -0.40", "Si -0.36 1.85 -3.75", "Si -2.57 -2.94 -2.62"]}, "reacted": {"shape": "planar", "distances_between_neighbours_ang": [2.29, 2.45, 2.54], "each_atom's_nearest_in_the_slab_ang": ["H 2.68, H 2.81, H 2.92", "H 1.62, N 2.09, N 2.13", "N 1.99, N 2.15"], "heights_over_the_clean_slab's_highest_atom_but_H_ang": [1.19, 0.51, 0.58], "slab_bonds_parted": {"H–N": 1}, "largest_move_of_a_slab_atom_but_H_ang": 0.29, "bader_charge_e": 0.26, "atoms'_Hirshfeld_moments_muB": [0.7, 0.0, 0.3], "moment_of_the_cell_muB": 1.0, "highest_filled_and_lowest_empty_level_on_the_mesh_from_the_vacuum_eV": [-3.66, -3.02], "distance_to_its_periodic_image_ang": 9.2, "atoms_from_its_middle_ang": ["Ir -0.70 -1.11 0.43", "Ir -0.60 1.33 -0.25", "Ir 1.31 -0.21 -0.18"], "nearest_slab_atoms_ang": ["H -2.16 1.27 0.19", "N 1.39 1.68 -0.78", "N -0.89 3.38 -0.73", "N 3.38 -0.27 -0.74", "H 1.92 2.33 -0.20", "H -0.24 3.92 -0.17", "H 3.86 0.47 -0.23", "H -1.83 3.70 -0.44", "H -0.29 -2.11 -2.03", "H 3.86 -1.14 -0.44", "H -2.13 -0.47 -2.04", "Si 1.46 1.79 -2.51", "Si -0.73 3.68 -2.49", "N 0.45 0.65 -3.28", "Si 3.63 -0.12 -2.52"]}}, "lone_adatom": {"binding_against_the_free_atom_eV": {"r²SCAN+rVV10": 2.49, "PBEsol": 3.45, "rev-vdW-DF2": 2.71}, "in_r²SCAN+rVV10": {"each_atom's_nearest_in_the_slab_ang": ["N 2.12, N 2.14, H 2.20, N 2.31"], "heights_over_the_clean_slab's_highest_atom_but_H_ang": [-0.79], "largest_move_of_a_slab_atom_but_H_ang": 0.52, "bader_charge_e": -0.24, "atoms'_Hirshfeld_moments_muB": [0.8], "moment_of_the_cell_muB": 1.0, "highest_filled_and_lowest_empty_level_on_the_mesh_from_the_vacuum_eV": [-3.55, -1.52]}}, "free_atom's_unpaired_electrons": {"r²SCAN+rVV10": 3.0, "PBEsol": 3.0, "rev-vdW-DF2": 3.0, "HSE06+D3(BJ)": 3.0}, "bulk_metal_cohesive_energy_eV": {"r²SCAN+rVV10": 7.58, "PBEsol": 8.38, "rev-vdW-DF2": 7.71}, "clean_slab_in_r²SCAN+rVV10": {"band_edges_from_the_vacuum_on_a_2x2_mesh_through_Gamma_eV": [-4.8, -0.71]}, "other_runs": "Those of the lone adatom, the clean slab and the other references are in this pair's record of two atoms, and each smaller cluster's in its own.", "notes_on_the_results": {"doubts": ["The lone adatom lies 0.8 Å below the slab's highest atom but H, and so in the surface or a hollow of it.", "Under the heaped cluster of 2, a slab atom over 4.5 Å away moved by 0.9 Å, so its energy may include a change of the surface itself.", "An atom of the heaped cluster of 2 lies 0.6 Å below the slab's highest atom but H, and so in the surface or a hollow of it.", "Under the flat cluster, a slab atom over 4.5 Å away moved by 1.1 Å, so its energy may include a change of the surface itself.", "Under the heaped cluster, a slab atom over 4.5 Å away moved by 1.3 Å, so its energy may include a change of the surface itself.", "With 1, 2 and 3 Ir a reacted structure lies lower in r²SCAN+rVV10, so the intact ones that the energies use are only metastable."]}, "run_times": ["relaxations with a learned potential, and not DFT, 4 runs (123 atoms): 1 to 27 s each on one shared H100.", "search for a cluster's structures on the learned potential PET-MAD-S v1.6.0 (123 atoms): 1,060 s on 8 vCPUs (AMD EPYC).", "search for a cluster's structures on the learned potential PET-OMat-S v1.0.0 (123 atoms): 678 s on 8 vCPUs (Intel Xeon).", "r²SCAN+rVV10 points of a first look at a cluster, in the DFT code, 11 runs (123 atoms): 100 to 507 s each on 8 vCPUs (AMD EPYC, Intel Xeon).", "r²SCAN+rVV10 points of a first look at a cluster (first steps chosen on PET-MAD-S v1.6.0, corrected to them), in the DFT code, 6 runs (123 atoms): 133 to 1,013 s each on 8 vCPUs (AMD EPYC, Intel Xeon).", "r²SCAN+rVV10 points of a first look at a cluster (first steps chosen on PET-OMat-S v1.0.0, corrected to them), in the DFT code, 9 runs (123 atoms): 147 to 799 s each on 8 vCPUs (AMD EPYC, Intel Xeon).", "r²SCAN+rVV10 points that relax a cluster (first steps chosen on PET-OMat-S v1.0.0, corrected to them), in the DFT code, 2 runs (123 atoms): 152 to 155 s each on 8 vCPUs (AMD EPYC, Intel Xeon).", "r²SCAN+rVV10 points that relax a cluster, in the DFT code, 4 runs (123 atoms): 93 to 201 s each on 8 vCPUs (AMD EPYC, Intel Xeon).", "r²SCAN+rVV10 points that relax a cluster (first steps chosen on PET-MAD-S v1.6.0, corrected to them), in the DFT code, 3 runs (123 atoms): 100 to 793 s each on 8 vCPUs (AMD EPYC, Intel Xeon).", "r²SCAN+rVV10 points that relax a cluster, with the search for lower states (first steps chosen on PET-OMat-S v1.0.0, corrected to them), in the DFT code (123 atoms): 369 s on 16 vCPUs (AMD EPYC).", "r²SCAN+rVV10 points that relax a cluster, with the search for lower states, in the DFT code, 3 runs (123 atoms): 458 to 671 s each on 16 vCPUs (AMD EPYC, Intel Xeon).", "search for a cluster's structures at the lone adatom's depth, on the learned potential PET-MAD-S v1.6.0 (123 atoms): 188 s on 16 vCPUs (Intel Xeon).", "search for a cluster's structures at the lone adatom's depth, on the learned potential PET-OMat-S v1.0.0 (123 atoms): 162 s on 16 vCPUs (Intel Xeon).", "PBEsol points that relax a cluster, with the search for lower states, in the DFT code, 2 runs (123 atoms): 329 to 555 s each on 16 vCPUs (Intel Xeon).", "rev-vdW-DF2 points that relax a cluster, with the search for lower states, in the DFT code, 3 runs (123 atoms): 242 to 629 s each on 16 vCPUs (AMD EPYC).", "r²SCAN+rVV10 single points of a cluster lifted off its slab, with the search for lower states, in the DFT code, 2 runs (3 atoms): 177 to 228 s each on 8 vCPUs (AMD EPYC)."]}